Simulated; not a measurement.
{"subject": "Segregation of Ni to the Σ7 (21-30)[0001] symmetric tilt boundary of Ru (hcp)", "series": ["Guests at the Σ7 (21-30)[0001] symmetric tilt boundary of Ru (hcp), in which the guest changes", "Ni at the grain boundaries of Ru (hcp), in which the boundary changes", "Ni at the Σ7 (21-30)[0001] symmetric tilt boundary of hcp metals, in which the host changes"], "method": "Plane-wave PAW r²SCAN, at a cutoff of 480 eV, with no spin–orbit coupling, zero-point energy or entropy. The periodic cell has 108 sites and one guest for every 0.61 nm² of the boundary, 8.3 Å from its images. Its size is fixed, and its second boundary, whose atoms are held, is 12.2 Å away. The learned potential PET-MAD proposed forms at the boundary from 31 starts. r²SCAN relaxed 7 of those forms, mostly the likeliest to be lowest. The perfect crystal, in a cell of 96 sites, was searched likewise. The starts had the guest both on sites and in holes, and an atom that it replaces goes to the perfect crystal. A guest beside a vacancy wasn't tried, and a large one may lie lower there. Relaxations ran to 0.015 eV/Å, looser than the program's default, on 6 k-points with a Gaussian smearing of 0.25 eV. Each energy is a single point on 39 k-points, at a smearing of 0.15 eV, with a search for lower electronic states, extrapolated to no smearing. In those the program solves a few k-points and interpolates to the rest, which isn't its default, and the search's trials take a coarser mesh. The other cells' meshes are about as dense. The other methods are such single points on r²SCAN's lowest structures, scaled to their own volume of Ru: PBEsol (360 eV, lengths × 0.9954) and RPBE (360 eV, lengths × 1.0116). Neighbours are an element's atoms up to 1.25 times as far as its nearest. A segregation energy is a form's energy less that of the guest's lowest form in the perfect crystal, so a negative one means that the boundary binds it. Whether the guest would dissolve or precipitate isn't tested.", "known_errors": "In our tests on 14 cases in metals, twice the area moved the lowest segregation energy by 0.04 eV on average (6% of the mean size, and at most 0.20 eV), and the change in the work of separation by 0.05 eV on average (5% of the mean size, and at most 0.39 eV). Harder searches on other potentials found a form over 0.05 eV lower, in the bulk or at the boundary, in none of 40 random cases, and on the faces in 1 of 40.", "lab_check": "This sort missed its lab check, of segregation energies in metals. Differences between guests' enthalpies in one metal were off by 0.43 eV, or 139% of their measured size. The median of three of our higher-energy boundaries stood for a polycrystal. Ours is the lowest site's energy at 0 K, while a measurement is made hot, and averages over many sites.", "clean_boundary": {"method": "r²SCAN", "crystal": "hcp", "sigma": 7, "disorientation_deg": 21.79, "energy_J_m2": 1.841, "excess_volume_A": 0.29, "work_of_separation_J_m2": 5.22, "roomiest_hole_radius_A": 2.02, "roomiest_hole_radius_in_the_bulk_A": 1.89, "repeat_in_coincidence_cells": 1, "found_by": "A search of 1,330 trials on interatomic potentials, ranked by the learned PET-MAD, varied the grains' slide, the boundary's number of atoms and its repeat, at the crystal's composition. r²SCAN relaxed the lowest candidates, and this is the lowest of those that ended soundly, or the simplest that ties with it."}, "in_the_perfect_crystal": [{"form": "in place of Ru", "r²SCAN": {"site_without_the_guest": {"neighbours": "12 Ru at a mean 2.67 Å", "Voronoi_volume_A3": 13.5}, "guest_to_neighbours_A": {"Ru": [2.63, 2.63, 2.63, 2.63, 2.63, 2.63, 2.69, 2.69, 2.69, 2.69, 2.69, 2.7]}, "guest_Voronoi_volume_A3": 13.3, "largest_move_of_the_host_A": 0.02, "guest_Bader_charge_e": 0.01, "guest_Hirshfeld_moment_muB": 0.0}, "PBEsol": {"guest_Hirshfeld_moment_muB": 0.0}, "RPBE": {"guest_Hirshfeld_moment_muB": 0.0}}], "at_the_boundary": [{"form": "in place of Ru, 0.6 Å from the plane", "such_places_per_nm2": 3.28, "r²SCAN": {"site_without_the_guest": {"neighbours": "9 Ru at a mean 2.61 Å", "Voronoi_volume_A3": 14.0}, "guest_to_neighbours_A": {"Ru": [2.35, 2.45, 2.51, 2.55, 2.56, 2.56, 2.59, 2.59, 2.72]}, "guest_Voronoi_volume_A3": 13.3, "largest_move_of_the_host_A": 0.11, "guest_Bader_charge_e": -0.02, "guest_Hirshfeld_moment_muB": 0.0, "segregation_energy_eV": -0.55}, "PBEsol": {"guest_Hirshfeld_moment_muB": 0.0}, "RPBE": {"guest_Hirshfeld_moment_muB": 0.0}}, {"form": "in place of Ru, 1.8 Å from the plane (the tightest site)", "such_places_per_nm2": 3.28, "r²SCAN": {"site_without_the_guest": {"neighbours": "11 Ru at a mean 2.64 Å", "Voronoi_volume_A3": 13.3}, "guest_to_neighbours_A": {"Ru": [2.35, 2.48, 2.56, 2.56, 2.57, 2.58, 2.66, 2.66, 2.8, 2.81, 2.83]}, "guest_Voronoi_volume_A3": 13.0, "largest_move_of_the_host_A": 0.08, "guest_Bader_charge_e": 0.0, "guest_Hirshfeld_moment_muB": 0.0, "segregation_energy_eV": -0.46}}, {"form": "in place of Ru, 0.6 Å from the plane", "such_places_per_nm2": 3.28, "r²SCAN": {"site_without_the_guest": {"neighbours": "11 Ru at a mean 2.63 Å", "Voronoi_volume_A3": 13.4}, "guest_to_neighbours_A": {"Ru": [2.51, 2.56, 2.56, 2.62, 2.63, 2.63, 2.63, 2.63, 2.63, 2.67, 2.67]}, "guest_Voronoi_volume_A3": 13.0, "largest_move_of_the_host_A": 0.06, "guest_Bader_charge_e": -0.03, "guest_Hirshfeld_moment_muB": 0.0, "segregation_energy_eV": -0.42}}, {"form": "in place of Ru, 2.0 Å from the plane", "such_places_per_nm2": 3.28, "r²SCAN": {"site_without_the_guest": {"neighbours": "11 Ru at a mean 2.65 Å", "Voronoi_volume_A3": 13.7}, "guest_to_neighbours_A": {"Ru": [2.52, 2.58, 2.6, 2.61, 2.61, 2.62, 2.62, 2.62, 2.62, 2.62, 2.88]}, "guest_Voronoi_volume_A3": 13.4, "largest_move_of_the_host_A": 0.07, "guest_Bader_charge_e": -0.01, "guest_Hirshfeld_moment_muB": 0.0, "segregation_energy_eV": -0.37}}, {"form": "in place of Ru, 3.1 Å from the plane", "such_places_per_nm2": 3.28, "r²SCAN": {"site_without_the_guest": {"neighbours": "12 Ru at a mean 2.67 Å", "Voronoi_volume_A3": 13.3}, "guest_to_neighbours_A": {"Ru": [2.58, 2.58, 2.59, 2.6, 2.61, 2.61, 2.62, 2.62, 2.62, 2.62, 2.78, 3.09]}, "guest_Voronoi_volume_A3": 13.1, "largest_move_of_the_host_A": 0.07, "guest_Bader_charge_e": 0.0, "guest_Hirshfeld_moment_muB": 0.0, "segregation_energy_eV": -0.34}}, {"form": "in place of Ru, 3.1 Å from the plane", "such_places_per_nm2": 3.28, "r²SCAN": {"site_without_the_guest": {"neighbours": "12 Ru at a mean 2.66 Å", "Voronoi_volume_A3": 13.3}, "guest_to_neighbours_A": {"Ru": [2.52, 2.59, 2.59, 2.6, 2.62, 2.63, 2.63, 2.63, 2.65, 2.65, 2.79, 2.94]}, "guest_Voronoi_volume_A3": 13.1, "largest_move_of_the_host_A": 0.08, "guest_Bader_charge_e": 0.0, "guest_Hirshfeld_moment_muB": 0.0, "segregation_energy_eV": -0.33}}, {"form": "in place of Ru, 1.0 Å from the plane (the roomiest site)", "such_places_per_nm2": 3.28, "r²SCAN": {"site_without_the_guest": {"neighbours": "13 Ru at a mean 2.87 Å", "Voronoi_volume_A3": 16.5}, "guest_to_neighbours_A": {"Ru": [2.59, 2.64, 2.68, 2.68, 2.75, 2.75, 2.87, 2.98, 2.99, 3.09, 3.09, 3.09, 3.09]}, "guest_Voronoi_volume_A3": 16.4, "largest_move_of_the_host_A": 0.06, "guest_Bader_charge_e": 0.09, "guest_Hirshfeld_moment_muB": 0.22, "segregation_energy_eV": -0.1}}], "lowest_form": {"segregation_energy_eV": {"r²SCAN": -0.55, "PBEsol": -0.59, "RPBE": -0.49}, "agreement": "The methods agree on the sign. In r²SCAN, PBEsol and RPBE the boundary binds the guest. They span 0.10 eV, or 17% of the largest."}, "cohesion": {"method": "The cell is parted at the weakest cut that was found for the clean boundary (others may be as weak) by 13 Å of vacuum, with a dipole correction, and relaxed. The change in the work of separation is the guest's energy on the faces less that in its lowest form at the boundary (Rice and Wang's measure), so a positive one strengthens it and a negative one embrittles it. This is ideal brittle parting, with no plasticity, and it matters only as far as the guest gathers there. r²SCAN relaxed 6 of the potential's forms on the faces. Some places that would also draw an added Ru atom out of the perfect crystal aren't counted for an added guest.", "lab_check": "This sort passed its lab check, of the sign of a guest's effect on cohesion in metals. Most of those measurements are loose, and the size of the change is unchecked.", "doubts": ["Some of these results are doubtful; see the notes after them."], "with_the_guest_in_its_lowest_form_on_or_just_under_either_face": {"form": "in place of Ru, 0.2 Å beneath the outermost plane of a face", "r²SCAN": {"site_without_the_guest": {"neighbours": "7 Ru at a mean 2.62 Å"}, "guest_to_neighbours_A": {"Ru": [2.46, 2.53, 2.53, 2.57, 2.57, 2.61, 2.61]}, "largest_move_of_the_host_A": 0.04, "guest_Bader_charge_e": -0.02, "guest_Hirshfeld_moment_muB": 0.42, "change_in_work_function_eV": 0.06, "segregation_energy_eV": -0.84}, "PBEsol": {"guest_Hirshfeld_moment_muB": 0.0}, "RPBE": {"guest_Hirshfeld_moment_muB": 0.02}, "change_in_work_of_separation_eV_per_guest": {"r²SCAN": -0.29, "PBEsol": -0.46, "RPBE": -0.42}, "at_this_coverage": {"r²SCAN": {"J_m2": -0.08, "percent_of_the_clean_work": -1.5}}, "agreement": "The methods agree on the sign. In r²SCAN, PBEsol and RPBE it lowers the work of separation of the boundary. They span 0.17 eV, or 37% of the largest."}, "with_the_guest_left_where_that_cut_finds_it": {"form": "in place of Ru, in the outermost plane of a face", "r²SCAN": {"site_without_the_guest": {"neighbours": "5 Ru at a mean 2.57 Å"}, "guest_to_neighbours_A": {"Ru": [2.45, 2.45, 2.57, 2.57, 2.62]}, "largest_move_of_the_host_A": 0.06, "guest_Bader_charge_e": 0.01, "guest_Hirshfeld_moment_muB": 0.38, "change_in_work_function_eV": 0.07, "segregation_energy_eV": -0.7}, "PBEsol": {"guest_Hirshfeld_moment_muB": 0.0}, "RPBE": {"guest_Hirshfeld_moment_muB": 0.05}, "change_in_work_of_separation_eV_per_guest": {"r²SCAN": -0.16, "PBEsol": -0.18, "RPBE": -0.22}, "at_this_coverage": {"r²SCAN": {"J_m2": -0.04, "percent_of_the_clean_work": -0.8}}, "agreement": "The methods agree on the sign. In r²SCAN, PBEsol and RPBE it lowers the work of this parting, which isn't the easiest. They span 0.06 eV, or 27% of the largest."}, "notes_on_the_results": {"doubts": ["In r²SCAN, PBEsol and RPBE, on the faces, the cell without the guest is magnetic, which may be an artefact."]}}, "structure": {"about": "The lowest form at the boundary, relaxed in r²SCAN, in Å, from the guest outwards. The boundary is normal to z.", "cell": [[4.262, 7.154, 0.0], [-4.262, 7.154, 0.0], [0.0, 0.0, 24.483]], "atoms": "Ni 0.00 0.00 0.00; Ru 0.00 0.20 2.34; Ru 0.00 0.49 -2.40; Ru 0.00 2.50 -0.29; Ru 0.00 -2.11 -1.42; Ru -2.14 -0.53 -1.29; Ru 2.15 -0.53 -1.29; Ru -2.14 -0.85 1.20; Ru 2.14 -0.85 1.20; Ru 0.00 -2.41 1.25; Ru -2.15 1.75 1.61; Ru 2.16 1.75 1.62; Ru -2.12 2.01 -1.97; Ru 2.12 2.01 -1.98; Ru -2.14 -3.17 -0.12; Ru 2.15 -3.17 -0.12; Ru 0.00 2.71 2.95; Ru -2.13 -0.37 3.77; Ru 2.13 -0.37 3.77; Ru 0.00 3.04 -3.15; Ru 0.00 -1.90 3.94; Ru 0.00 -1.56 -4.11; Ru -2.14 -2.58 -2.89; Ru 2.14 -2.58 -2.89; Ru -2.13 -0.02 -3.89; Ru 2.13 -0.02 -3.89; Ru -2.13 -2.95 2.72; Ru 2.13 -2.95 2.72; Ru 0.00 -4.59 -0.34; Ru 0.00 4.73 1.27; Ru 0.00 0.64 4.90; Ru 0.00 1.00 -5.03; Ru 0.00 -4.10 -3.15; Ru 0.00 5.04 -1.40; Ru 0.00 -4.43 2.98; Ru -2.13 2.17 4.47; Ru 2.13 2.17 4.47; Ru -2.13 2.52 -4.63; Ru 2.13 2.52 -4.63; Ru -2.13 -2.43 5.42; Ru 2.13 -2.43 5.42; Ru -2.13 -2.08 -5.57; Ru 2.13 -2.08 -5.57; Ru 0.00 3.17 5.68; Ru 0.00 5.24 3.96; Ru -2.13 0.13 6.38; Ru 2.13 0.13 6.38; Ru 0.00 -1.41 6.64; Ru 0.00 3.53 -5.82; Ru 0.00 -3.62 -5.82; Ru 0.00 -1.05 -6.79; Ru -2.13 0.50 -6.53; Ru 2.13 0.50 -6.53; Ru 0.00 -3.98 5.68; Ru 0.00 5.60 -4.11; Ru 0.00 -6.97 0.04; Ru 0.00 -6.66 -2.47; Ru 0.00 -6.98 2.43; Ru 0.00 1.14 7.57; Ru 0.00 1.51 -7.73; Ru -2.13 2.66 7.16; Ru 2.13 2.66 7.16; Ru 0.00 -6.16 -5.05; Ru -2.13 3.03 -7.28; Ru 2.13 3.03 -7.28; Ru 0.00 -6.51 4.94; Ru -2.13 -1.94 8.10; Ru 2.13 -1.94 8.10; Ru -2.13 -1.55 -8.27; Ru 2.13 -1.55 -8.27; Ru 0.00 5.75 6.64; Ru 0.00 -3.10 -8.44; Ru 0.00 -3.47 8.32; Ru 0.00 3.68 8.32; Ru 0.00 6.11 -6.79; Ru -2.13 0.60 9.05; Ru 2.13 0.60 9.05; Ru 0.00 4.05 -8.44; Ru 0.00 -0.93 9.33; Ru 0.00 -0.52 -9.50; Ru -2.13 0.97 -9.23; Ru 2.13 0.97 -9.23; Ru 0.00 -5.64 -7.73; Ru 0.00 -6.02 7.57; Ru 0.00 1.64 10.21; Ru -2.13 3.16 9.76; Ru 2.13 3.16 9.76; Ru -2.13 3.51 -9.80; Ru 2.13 3.52 -9.80; Ru 0.00 1.96 -10.59; Ru -2.13 -1.42 10.82; Ru 2.13 -1.42 10.82; Ru 0.00 6.22 9.33; Ru -2.13 -1.01 -10.98; Ru 2.13 -1.01 -10.98; Ru 0.00 -2.61 -11.02; Ru 0.00 -3.00 10.94; Ru 0.00 6.64 -9.50; Ru 0.00 -5.51 10.21; Ru 0.00 4.16 10.94; Ru 0.00 -5.19 -10.59; Ru 0.00 4.54 -11.02; Ru -2.13 1.12 11.85; Ru 2.13 1.12 11.85; Ru 0.00 -0.34 12.10; Ru -2.13 3.49 -12.19; Ru 2.13 3.49 -12.19; Ru 0.00 6.82 12.10"}, "run_times": ["relaxations with the learned potential PET-MAD, which propose the guest's sites, 3 runs (96 to 108 atoms): 88 to 163 s each on 16 vCPUs (AMD EPYC).", "r²SCAN relaxation, 5 runs (96 to 108 atoms): 82 to 1,043 s each on 8 vCPUs (AMD EPYC, Intel Xeon).", "r²SCAN single point, with a search for lower electronic states, in the DFT code (96 atoms): 746 s on 8 vCPUs (AMD EPYC).", "r²SCAN single point, with a search for lower electronic states, in the DFT code, 3 runs (96 to 108 atoms): 27 to 142 s each on one H100.", "PBEsol stresses of the perfect crystal, for its lattice, in the DFT code (2 atoms): 13 s on 16 vCPUs (AMD EPYC).", "PBEsol single point, with a search for lower electronic states, in the DFT code, 4 runs (96 to 108 atoms): 368 to 692 s each on 8 vCPUs (AMD EPYC).", "RPBE stresses of the perfect crystal, for its lattice, in the DFT code (2 atoms): 13 s on 16 vCPUs (AMD EPYC).", "RPBE single point, with a search for lower electronic states, in the DFT code, 4 runs (96 to 108 atoms): 480 to 638 s each on 8 vCPUs (AMD EPYC).", "r²SCAN relaxation, in which at least one calculation stopped for want of memory, 7 runs: 373 to 584 s each on 8 vCPUs (AMD EPYC).", "r²SCAN relaxation, 6 runs (108 atoms): 436 to 1,202 s each on 16 vCPUs (AMD EPYC, Intel Xeon).", "r²SCAN relaxation, 7 runs (108 to 109 atoms): 22 to 40 s each on one H200.", "r²SCAN single point, with a search for lower electronic states, in the DFT code (108 atoms): 704 s on 16 vCPUs (AMD EPYC).", "r²SCAN single point, with a search for lower electronic states, in the DFT code, 9 runs (108 atoms): 29 to 129 s each on one H200.", "r²SCAN relaxation, 2 runs (108 to 109 atoms): 33 to 37 s each on one H100.", "PBEsol single point, with a search for lower electronic states, in the DFT code, 2 runs (108 atoms): 35 to 53 s each on one H100.", "RPBE single point, with a search for lower electronic states, in the DFT code, 3 runs (108 atoms): 54 to 63 s each on one H200.", "PBEsol single point, with a search for lower electronic states, in the DFT code (108 atoms): 48 s on one H200."]}